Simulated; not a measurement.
{"formula": "Ca5TaN5", "space_group": "Pbcm", "property": "Bader charges", "method": {"name": "r²SCAN, with Bader's analysis of the density", "program": "our DFT code", "known_error": "In our tests on over 100 crystals, our DFT code's and VASP's mean charges of an element differed by 0.01 e in the median, and by about 0.3 e at most, in perchlorates, where our DFT code's match a calculation with all the electrons."}, "notes": ["Sites are numbered by element in the order of the structure's list, and are given only where an element's atoms differ by 0.05 e or more.", "A Bader charge is not an oxidation state: in a salt it's usually smaller, and in an alloy it also counts how the atoms share the space.", "Our own script averages the atoms' charges, and gives any maximum of the density on a bond between two like atoms of a non-metal or metalloid to those atoms.", "The values leave out spin–orbit coupling.", "The remaining notes are on the crystal's structure and ground state.", "The gap in r²SCAN is typically 20 to 30% too narrow, by our tests."], "values": {"mean_charges_e": {"Ca": 1.44, "Ta": 2.26, "N": -1.89}, "charges_of_unlike_sites_e": {"Ca1": 1.41, "Ca2": 1.47, "Ca3": 1.43, "Ca4": 1.45, "N1": -1.87, "N2": -2.06, "N3": -1.81, "N4": -1.86}, "mean_basin_volumes_Å3": {"Ca": 13.4, "Ta": 12.8, "N": 19.8}}, "structure": {"cell": {"a": 6.134, "b": 16.931, "c": 6.88}, "sites": [["Ca", "4c", 0.0287, 0.25, 0], ["Ca", "4d", 0.177, 0.0806, 0.25], ["Ca", "4d", 0.4966, 0.2351, 0.25], ["Ca", "8e", 0.3099, 0.5798, 0.0059], ["Ta", "4d", 0.2601, 0.4066, 0.25], ["N", "4d", 0.0403, 0.9431, 0.25], ["N", "4d", 0.1517, 0.676, 0.25], ["N", "4d", 0.4635, 0.4935, 0.25], ["N", "8e", 0.3423, 0.1569, 0.5221]], "relaxed_in": "r²SCAN", "starting_structure": "a guess, made by putting other elements into another crystal's structure, and relaxing or resizing it with learned potentials"}, "ground_state": {"method": "r²SCAN", "program": "our DFT code", "energy_above_hull_meV_per_atom": 0, "magnetic_order": "none"}, "run_times": {"this_property": ["Our DFT code, r²SCAN single point with Bader charges (44 atoms, 60 k-points): 27 s on 16 vCPUs (AMD EPYC)."]}}